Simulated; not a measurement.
{"reaction": "Ta(N(CH3)2)5 + H2O2 → Ta(N(CH3)2)4(OOH) + HN(CH3)2", "what": "Protolysis in the gas: the OOH of H2O2 takes the place of N(CH3)2 on Ta, and that leaves with its H.", "about": "One reaction of two uncharged molecules in the gas. The first is a precursor for atomic layer or chemical vapour deposition, a fragment of one or the product of its earlier exchanges, and the other a co-reactant, etchant, by-product or radical that it may meet. Such reactions run where doses overlap, and are only analogues of those on a surface. The reaction was listed by rule, so the same pair may react faster in another way, and its molecules may never have been made. Each is taken as a monomer, though some, such as BH3 and many of Al's, dimerise. Formulas show which atoms are joined, and no multiple bonds.", "method": {"program": "PySCF 2.15.1, in Gaussian basis sets with density fitting. Elements beyond Kr have scalar-relativistic core potentials, and lighter ones no relativity.", "search": "The learned potential OrbMol-v2 searched each molecule's shapes, conformers and spins. It sought the path from random guesses with the bonds half made, and by drawing the free molecules together, and followed each saddle down on both sides. Isomers of one complex are taken to interconvert freely.", "structures": "The lowest few forms of each molecule and the lowest path's saddles were relaxed in ωB97X-D3(BJ), in def2-TZVP with def2-SVP on C and H. So were that path's intermediates, and the reactants' complex and the deepest one where the potential binds them by over 34 kJ/mol, in one whole spin. That functional also gave the harmonic vibrations (by finite differences), the dipoles, the Mayer bond orders and the Hirshfeld charges, whose free atoms are spherical, spin-restricted Hartree–Fock ones.", "energies": "Single points on those structures in def2-TZVPD, with no counterpoise correction. ωB97M-V is the main method, and each molecule has the spin that is lowest in it. Open shells are unrestricted, and so is a singlet saddle, pair's complex or molecule with a partly filled d shell, where ωB97X-D3(BJ) finds that lower. Those states were tested for stability only in that functional, from which the others start. The d⁰ molecules of Cr, Ru and Os were tested too, unless a doubt says otherwise, but are taken as open shells only where all four functionals prefer that by 8 kJ/mol or more, since exact exchange favours it. Other singlet molecules are restricted and untested. r²SCAN has no exact exchange, and usually puts barriers too low. Spin–orbit coupling is left out, but for the levels of free O, OH and halogen atoms, which are from separate first-order PBE0 runs in our DFT code.", "thermal_terms": "Ideal gases at 1 bar, of rigid rotors with unscaled harmonic vibrations, each in one conformer. The entropy of modes under about 100 cm⁻¹ is damped by Grimme's formula. All the methods share these terms.", "rates": "Transition-state theory from the free reactants over each saddle, with Eckart's tunnelling. That is in series with their meeting, as hard spheres 5 Å across, and with the products' parting, by detailed balance with such a meeting (or for a single product, with its falling apart at kT/h). They're forward rates, in the limit of high pressure, with any complex in a steady state. An error of 10 kJ/mol changes one eightfold at 300 °C. The shared entropies' error can be tenfold too, and isn't in the spread."}, "known_errors": ["Against measurements on small molecules, ωB97M-V missed three of our five marks. Its reaction enthalpies are off by 7 kJ/mol on average (8%) in 27 cases with no transition metal, which passed, and by 20 (24%) in 14 with one, which missed. Its 16 rates of abstraction are off threefold on average, which passed. Its 12 other rates are off twentyfold, and their changes between like cases by 106%, which missed. The worst are its only two of transition metals: Ti(NMe2)4 with NH3 is ten million times too slow, for no known reason, and Fe(CO)4 with H2, which changes spin, 20,000 times too fast. Its 20 activation energies are off by 7 kJ/mol (42%), which missed. In that order CCSD(T), which lacks that Ti case, is off by 6%, 16%, elevenfold, eightfold and 21%. Four more cases have no calculated rate. Nearly all the rates are of silanes and germanes, and none is of Mo, W, Ru, Rh or Ir, nor of an exchange between centres, a silylation, an addition to an oxo or a transfer of O.", "In 47 random cases with a rate, most of them small, a separate search from other random starts gave one over ten times higher in 1 (2%), by 300,000 times, and over ten times lower in 2.", "DFT refines only the potential's lowest saddle for a stage, unless that fails. "], "molecules": {"Ta(N(CH3)2)5": {"spin": "singlet", "reacting_bonds": ["Ta–N 2.02 Å, order 1.10"], "charges_e": ["Ta +0.73"], "dipole_D": 0.64, "symmetry_number": 2}, "H2O2": {"spin": "singlet", "reacting_bonds": ["H–O 0.97 Å, order 0.98"], "dipole_D": 1.85, "symmetry_number": 2}, "Ta(N(CH3)2)4(OOH)": {"spin": "singlet", "reacting_bonds": ["Ta–O 2.02 Å, order 0.83; summed over that group's 2 donor atoms, 1.14"], "charges_e": ["Ta +0.71"], "dipole_D": 2.36, "symmetry_number": 1}, "HN(CH3)2": {"spin": "singlet", "reacting_bonds": ["H–N 1.01 Å, order 0.98"], "dipole_D": 1.07, "symmetry_number": 1}}, "reaction_enthalpy_at_298_K_kJ_mol": {"ωB97M-V": -73.1, "PW6B95-D3(BJ)": -69.4, "PBE0-D3(BJ)": -69.4, "r²SCAN-D4": -82.2, "range": "12.8 kJ/mol, 17% of their mean size", "signs": "agree"}, "of_which_zero_point_kJ_mol": 3.5, "reaction_entropy_at_298_K_J_mol_K": 17.4, "ωB97M-V_reaction_free_energy_at_1_bar_kJ_mol": {"100 °C": -79.4, "200 °C": -80.8, "300 °C": -82.1, "400 °C": -83.4}, "paths": [{"whole_spin": "singlet", "tries": 224, "path": "The lowest found. A lower one may exist.", "stages": [{"saddle_between": "the reactants' complex and the products' complex, by descents on the potential, whose saddle is like this one", "imaginary_mode_cm-1": "809i", "enthalpy_over_the_free_reactants_at_298_K_kJ_mol": {"ωB97M-V": -40.5, "PW6B95-D3(BJ)": -28.7, "PBE0-D3(BJ)": -37.3, "r²SCAN-D4": -49.9, "range": "21.2 kJ/mol, 54% of their mean size", "signs": "agree"}, "of_which_zero_point_kJ_mol": 1.2, "entropy_at_298_K_J_mol_K": -186.4, "parting": ["Ta–N 2.24 Å, order 0.59", "H–O 1.23 Å, order 0.53"], "forming": ["Ta–O 2.33 Å, order 0.41; summed over that group's 2 donor atoms, 0.47", "H–N 1.27 Å, order 0.45"], "charge_on_the_first_reactants_atoms_e": 0.08, "structure_Å": "Ta 0.00 0.00 0.00; C 1.22 -2.79 0.29; H 1.28 -3.46 -0.59; H 0.24 -2.92 0.76; H 2.00 -3.13 1.01; N 1.45 -1.40 -0.08; C 2.78 -1.27 -0.64; H 3.56 -1.51 0.11; H 2.93 -1.97 -1.49; H 2.96 -0.25 -1.01; C 0.62 -0.48 2.95; H -0.03 -1.09 3.60; H 1.35 -1.14 2.47; H 1.17 0.23 3.61; N -0.16 0.24 1.96; C -1.08 1.16 2.60; H -1.72 0.63 3.34; H -1.74 1.64 1.87; H -0.54 1.96 3.15; C -1.61 -2.33 -1.33; H -0.78 -2.25 -2.04; H -1.67 -3.38 -0.98; H -2.55 -2.11 -1.88; N -1.43 -1.42 -0.21; C -2.46 -1.66 0.79; H -2.37 -2.68 1.21; H -3.48 -1.58 0.35; H -2.39 -0.94 1.61; C -1.33 2.95 -0.38; H -1.72 3.57 -1.21; H -0.27 3.17 -0.23; H -1.87 3.25 0.54; N -1.52 1.52 -0.65; C -2.95 1.21 -0.64; H -3.13 0.22 -1.08; H -3.52 1.95 -1.24; H -3.37 1.22 0.39; C 1.68 2.23 -1.60; H 0.85 2.18 -2.33; H 2.62 1.91 -2.10; H 1.82 3.30 -1.35; N 1.39 1.45 -0.42; C 2.38 1.75 0.62; H 2.29 2.80 0.97; H 3.41 1.61 0.25; H 2.25 1.09 1.49; O -0.91 0.83 -2.95; H -1.25 1.30 -1.87; O 0.00 -0.11 -2.32; H 0.86 0.15 -2.67"}], "lowest_complexes_found": [{"what": "the products' complex", "enthalpy_over_the_free_reactants_at_298_K_kJ_mol": {"ωB97M-V": -115.7, "PW6B95-D3(BJ)": -108.4, "PBE0-D3(BJ)": -102.8, "r²SCAN-D4": -115.8, "range": "13.0 kJ/mol, 12% of their mean size", "signs": "agree"}, "entropy_at_298_K_J_mol_K": -185.8, "parting": ["Ta–N 2.42 Å, order 0.34", "H–O 2.10 Å, order 0.00"], "forming": ["Ta–O 2.02 Å, order 0.89; summed over that group's 2 donor atoms, 1.00", "H–N 1.02 Å, order 0.93"], "charge_on_the_first_reactants_atoms_e": 0.13}, {"what": "the reactants' complex", "enthalpy_over_the_free_reactants_at_298_K_kJ_mol": {"ωB97M-V": -42.8, "PW6B95-D3(BJ)": -35.5, "PBE0-D3(BJ)": -34.9, "r²SCAN-D4": -45.4, "range": "10.5 kJ/mol, 26% of their mean size", "signs": "agree"}, "entropy_at_298_K_J_mol_K": -182.2, "parting": ["Ta–N 2.13 Å, order 0.81", "H–O 1.01 Å, order 0.85"], "forming": ["Ta–O 2.47 Å, order 0.31; summed over that group's 2 donor atoms, 0.38", "H–N 1.73 Å, order 0.10"], "charge_on_the_first_reactants_atoms_e": -0.07}]}], "rates": {"°C": [100, 200, 300, 400], "log10_rate_constant_cm3_per_molecule_and_s": {"ωB97M-V": [-10.5, -11.5, -12.1, -12.5], "PW6B95-D3(BJ)": [-12.1, -12.8, -13.2, -13.4], "PBE0-D3(BJ)": [-10.9, -11.8, -12.4, -12.8], "r²SCAN-D4": [-9.6, -10.5, -11.2, -11.8], "range": [2.5, 2.3, 2.0, 1.6]}, "ωB97M-V_log10_chance_per_collision": [-1.1, -2.1, -2.8, -3.2], "ωB97M-V_limited_at_300_°C_by": "a saddle", "ωB97M-V_tunnelling_factor_at_the_highest_saddle": [1.0, 1.0, 1.0, 1.0]}, "doubts": ["Some of these results are doubtful; see the notes after them."], "notes_on_the_results": {"doubts": ["On the potential the singlet saddle's descent towards the products stops in a strained form, about 29 kJ/mol over them. The way between the two wasn't sought, so the barrier may be higher.", "Its highest saddle lies below the free reactants in electronic energy, where transition-state theory overstates the rate. No barrier was sought on the way into the complex before it."]}, "run_times": ["search over shapes, conformers and spins, with the learned potential OrbMol-v2, 2 runs (40 to 46 atoms): 223 to 356 s each on 16 vCPUs (AMD EPYC, Intel Xeon).", "ωB97X-D3(BJ) relaxations and vibrations, and single points in four functionals, in PySCF, 2 runs (40 to 46 atoms): 6,728 to 8,512 s each on 32 vCPUs (AMD EPYC, Intel Xeon).", "search over shapes, conformers and spins, with the learned potential OrbMol-v2, 2 runs (4 to 10 atoms): 14 to 25 s each on 4 vCPUs (AMD EPYC).", "ωB97X-D3(BJ) relaxations and vibrations, and single points in four functionals, in PySCF, 2 runs (4 to 10 atoms): 23 to 95 s each on 4 vCPUs (AMD EPYC).", "search for a reaction's path, with the learned potential OrbMol-v2 (50 atoms): 4,543 s on 16 vCPUs (AMD EPYC).", "ωB97X-D3(BJ) saddle search and vibrations, and single points in four functionals, in PySCF (50 atoms): 16,332 s on 32 vCPUs (AMD EPYC).", "ωB97X-D3(BJ) relaxation of a complex, its vibrations, and single points in four functionals, in PySCF, 2 runs (50 atoms): 17,501 to 31,751 s each on 32 vCPUs (AMD EPYC, Intel Xeon).", "search for a reaction's path, with the learned potential OrbMol-v2 (50 atoms): 3,478 s on 32 vCPUs (AMD EPYC)."]}